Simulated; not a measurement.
{"material": "Ia-3 Lu₂O₃(110) on Fm-3m Li₂Se(110)", "family": "junctions of semiconductors and insulators", "design": {"substrate": "Li2Se", "film": "Lu2O3", "fit": 1}, "method": "One abrupt interface between two stoichiometric slabs in vacuum, at 0 K, with the film strained to the substrate. Indices are on the axes of each space group's standard setting. Each crystal was relaxed beforehand in r²SCAN+rVV10 in VASP. The learned potential PET-MAD ranked its faces and endings, and with D3 chose the arrangement, and but for magnetic metals and some other magnets set the film's thinning and inner displacements and each slab's far face, which DFT holds as they are. r²SCAN+rVV10 in our DFT code (PAW, 480 eV, dipole correction) relaxed up to 6 Å on each side of the interface, and the same atoms of each slab alone, for up to three pairs of endings. The values are those of the pair with the highest work of separation less the cost of its two cuts, which is the potential's less what the bare slabs gain in DFT. Band edges are those of the unstrained bulk crystals in HSE06, plus any spin–orbit shift from r²SCAN in VASP, lined up by the atoms' potentials in each slab's middle, and followed to the interface along any field there.", "check_against_measurements": {"summary": "The valence offsets were compared with published measurements on 103 pairs, whatever face was measured, and the conduction offsets on 40, many of them derived from measured gaps. They were 0.91 and 0.93 eV off (root mean square). Half of the valence offsets were within 0.38 eV, but 19 missed by over 1 eV, and the worst by 3.9 eV. Sorted afterwards, those with a face that is said to be made neutral by a partly filled plane, or with a warning of a field, did no better than predicting no change, and those with a gap of over 6 eV were about 1.2 eV off. The work and the dipole are unchecked. About a fifth of the library was added after this comparison: most of its magnets, ordered alloys and semimetals, every crystal of over 24 atoms, and those with Pr, Nd or a noble gas.", "properties": {"valence offset": {"bar": "missed, with a mean error in a change of 0.92 eV, against a bar of 0.35 and 1.76 for predicting no change", "least_change_taken_as_resolved": "0.95 eV"}, "conduction offset": {"bar": "missed, with a mean error in a change of 0.70 eV, against a bar of 0.35 and 1.42 for predicting no change", "least_change_taken_as_resolved": "0.95 eV"}}}, "warnings": ["The 4f electrons of Lu are held in the core, as for a trivalent atom, by pslibrary's PAW files with an added f projector that was set by agreement with VASP.", "Only those faces of Lu₂O₃ that have small cells were tried, so it may have one of lower energy.", "Nothing tests how far the two crystals would react in time, or whether this interface could be grown. Other faces, endings or oxygen contents can give very different values."], "caution": "Some of these results are doubtful; see the notes after them.", "substrate": {"formula": "Li2Se", "space_group": "Fm-3m", "face": "(110)", "cells_in_the_ending": 1, "outer_planes_before_relaxing": "Li₂Se, Li₂Se at 2.1 Å", "on_the_relaxed_bare_face": "each element's outermost atom lies at a depth of 0.0 Å for Se and 0.1 Å for Li", "hse06_gap_eV": 3.68, "r2scan_rvv10_gap_without_spin_orbit_coupling_eV": 3.4, "spin_orbit_coupling_included": true, "bare_ionisation_energy_eV": 5.78, "bare_electron_affinity_eV": 2.11}, "film": {"formula": "Lu2O3", "space_group": "Ia-3", "face": "(110)", "cells_in_the_ending": 1, "outer_planes_before_relaxing": "Lu₃O₃, LuO₃ at 0.4 Å, LuO₃ at 1.8 Å, Lu₃O₂ at 2.2 Å", "on_the_relaxed_bare_face": "each element's outermost atom lies at a depth of 0.0 Å for O and 0.1 Å for Lu", "note": "The lattice lengths are the unstrained crystal's, and the bare levels the strained film's.", "hse06_gap_eV": 5.72, "r2scan_rvv10_gap_without_spin_orbit_coupling_eV": 4.64, "spin_orbit_coupling_included": true, "bare_ionisation_energy_eV": 6.03, "bare_electron_affinity_eV": 0.32}, "fit": "2 cells of Lu₂O₃(110) on 6 of Li₂Se(110), with [001] along [1-1-1], in 150.4 Å² and 362 atoms; the film is strained by +0.7% and +0.7% in the plane and −0.5% along its normal", "values": {"valence_offset_eV": -1.77, "conduction_offset_eV": 0.27, "work_of_separation_J_per_m2": 1.03, "shortest_distance_across_A": 1.85, "interface_dipole_eV": -1.52, "alignment": "straddling (type I), with the lower conduction edge in Li₂Se and the higher valence edge in Li₂Se"}, "standard_errors": {}, "definitions": {"valence_offset_eV": "The film's valence edge less the substrate's.", "conduction_offset_eV": "The film's conduction edge less the substrate's.", "work_of_separation_J_per_m2": "The energy to part the interface into two relaxed slabs, with the film still strained.", "shortest_distance_across_A": "The shortest distance between an atom of the substrate and one of the film.", "interface_dipole_eV": "How far joining raises the film's levels against the substrate's, from where a common vacuum level puts them."}, "search": ["the learned potential PET-MAD, with D3's dispersion, relaxed 32 placings of 2 pairs of endings, and has a work of separation of 1.11 J/m² for this one", "Li₂Se ends, before relaxing and in one cell of its face, in Li₂Se, Li₂Se at 2.1 Å", "Lu₂O₃ ends, before relaxing and in one cell of its face, in Lu₃O₃, LuO₃ at 0.4 Å, LuO₃ at 1.8 Å, Lu₃O₂ at 2.2 Å"], "other_endings": ["in the same DFT with Lu₂O₃ ending in LuO₃, Lu₃O₂ at 0.4 Å, O at 0.6 Å, Lu₃O₃ at 2.0 Å, which ranks 0.05 J/m² behind: valence offset −1.67 eV, conduction offset +0.37 eV, dipole −1.22 eV and work of separation 0.99 J/m², with a bare ionisation energy of 6.23 eV for Lu₂O₃ and O–Li nearest across (its joined cell's furthest atom, of Li, moved 1.62 Å; less sure, for a rearranged joined cell and the start of a reaction or of mixing)"], "bonding": "shortest distance across 1.85 Å (O–Li, the film's atom first); contacts within 1.17 times their covalent radii and 0.7 Å of both atoms' shortest: O–Li 8.0 per nm² at 1.85–2.09 Å, Lu–Se 4.7 per nm² at 2.75–3.26 Å, Lu–Li 2.0 per nm² at 3.43–3.63 Å", "structure": {"cell_A": [[8.42, 5.954, 0.0], [-8.42, 11.908, 0.0], [0.0, 0.0, 50.4]], "symbols": "Li Li Se Li Li Se Li Li Se Li Li Se Li Li Se Li Li Se Li Li Se Li Li Se Li Li Se Li Li Se Li Li Se Li Li Se Li Li Se Li Li Se Li Li Se Li Li Se Li Li Se Li Li Se Li Li Se Li Li Se Li Li Se Li Li Se Li Li Se Li Li Se Li Li Se Li Li Se Li Li Se Li Li Se Li Li Se Li Li Se Li Li Se Li Li Se Li Li Se Li Li Se Li Li Se Li Li Se Li Li Se Li Li Se Li Li Se Li Li Se Li Li Se Li Li Se Li Li Se Li Li Se Li Li Se Li Li Se Li Li Se Li Li Se Li Li Se Li Li Se Li Li Se Li Li Se Li Li Se Li Li Se O Lu O O Lu Lu O O Lu O Lu O O O Lu Lu O O O Lu O Lu O O Lu Lu O O Lu O Lu O O O Lu Lu O O O Lu O Lu O O Lu Lu O O Lu O Lu O O O Lu Lu O O O Lu O Lu O O Lu Lu O O Lu O Lu O O O Lu Lu O O O Lu O Lu O O Lu Lu O O Lu O Lu O O O Lu Lu O O O Lu O Lu O O Lu Lu O O Lu O Lu O O O Lu Lu O O O Lu O Lu O O Lu Lu O O Lu O Lu O O O Lu Lu O O O Lu O Lu O O Lu Lu O O Lu O Lu O O O Lu Lu O O O Lu O Lu O O Lu Lu O O Lu O Lu O O O Lu Lu O O O Lu O Lu O O Lu Lu O O Lu O Lu O O O Lu Lu O O O Lu", "substrate_atoms": 162, "positions_from_the_learned_potential_A": [[-2.1, 7.28, 7.49], [-2.1, 10.58, 7.48], [-4.21, 5.95, 7.39], [-4.21, 10.44, 9.47], [-4.21, 7.42, 9.47], [-2.1, 8.93, 9.43], [-2.1, 7.44, 11.57], [-2.1, 10.42, 11.57], [-4.21, 5.95, 11.58], [-4.21, 10.42, 13.66], [-4.21, 7.44, 13.66], [-2.1, 8.93, 13.66], [-2.1, 7.44, 15.77], [-2.1, 10.42, 15.77], [-4.21, 5.95, 15.77], [-4.21, 10.42, 17.87], [-4.21, 7.44, 17.87], [-2.1, 8.93, 17.87], [-2.08, 7.42, 19.96], [-2.05, 10.42, 19.95], [4.21, 11.91, 19.91], [-4.07, 10.29, 21.96], [-4.36, 7.59, 21.86], [-2.02, 8.93, 22.04], [-2.13, 7.05, 23.54], [-2.02, 10.49, 24.43], [3.99, 12.15, 23.83], [-2.1, 13.23, 7.49], [6.32, 4.63, 7.48], [-4.21, 11.91, 7.39], [4.21, 4.49, 9.47], [-4.21, 13.37, 9.47], [-2.1, 14.89, 9.43], [-2.1, 13.39, 11.57], [6.32, 4.47, 11.57], [-4.21, 11.91, 11.58], [4.21, 4.47, 13.66], [-4.21, 13.4, 13.66], [-2.1, 14.88, 13.66], [-2.1, 13.4, 15.77], [-2.1, 16.37, 15.77], [-4.21, 11.91, 15.77], [4.21, 4.47, 17.87], [-4.21, 13.4, 17.87], [-2.1, 14.88, 17.87], [-2.1, 13.36, 19.93], [6.28, 4.47, 19.93], [-4.23, 11.9, 19.95], [4.36, 4.41, 22.15], [-4.2, 13.39, 22.02], [-2.14, 14.83, 21.93], [-2.35, 13.61, 24.08], [-0.65, 15.67, 25.29], [-4.19, 11.63, 24.06], [-6.31, 13.23, 7.49], [2.11, 4.63, 7.48], [-8.42, 11.91, 7.39], [0.0, 4.49, 9.47], [-0.0, 1.46, 9.47], [2.11, 2.98, 9.43], [-6.31, 13.39, 11.57], [2.11, 4.47, 11.57], [-8.42, 11.91, 11.58], [0.0, 4.47, 13.66], [-0.0, 1.49, 13.66], [2.1, 2.98, 13.66], [2.1, 1.49, 15.77], [2.1, 4.47, 15.77], [0.0, 0.0, 15.77], [0.0, 4.47, 17.87], [-0.0, 1.49, 17.87], [2.1, 2.98, 17.87], [2.1, 1.53, 20.0], [2.13, 4.43, 20.02], [-0.02, 0.06, 19.96], [-0.14, 4.38, 22.18], [-0.02, 1.61, 22.06], [2.14, 3.04, 22.25], [-5.96, 13.15, 24.71], [1.55, 4.17, 25.32], [-8.31, 11.92, 23.91], [2.11, 7.28, 7.49], [2.11, 10.58, 7.48], [0.0, 5.95, 7.39], [0.0, 10.44, 9.47], [-0.0, 7.42, 9.47], [2.11, 8.93, 9.43], [2.11, 7.44, 11.57], [2.11, 10.42, 11.57], [0.0, 5.95, 11.58], [-0.0, 10.42, 13.66], [0.0, 7.44, 13.66], [2.1, 8.93, 13.66], [2.1, 7.44, 15.77], [2.1, 10.42, 15.77], [-0.0, 5.95, 15.77], [-0.0, 10.42, 17.87], [0.0, 7.44, 17.87], [2.1, 8.93, 17.87], [2.13, 7.45, 19.98], [2.09, 10.39, 19.98], [0.03, 5.92, 20.03], [0.08, 10.47, 22.13], [0.04, 7.5, 22.1], [2.14, 8.83, 22.16], [2.09, 5.78, 22.98], [2.83, 9.98, 24.42], [-0.16, 5.76, 24.27], [2.11, 13.23, 7.49], [-6.31, 10.58, 7.48], [0.0, 11.91, 7.39], [0.0, 16.4, 9.47], [-0.0, 13.37, 9.47], [-6.31, 8.93, 9.43], [2.11, 13.39, 11.57], [-6.31, 10.42, 11.57], [0.0, 11.91, 11.58], [0.0, 16.37, 13.66], [0.0, 13.4, 13.66], [-6.32, 8.93, 13.66], [2.1, 13.4, 15.77], [-6.32, 10.42, 15.77], [-0.0, 11.91, 15.77], [0.0, 16.37, 17.87], [0.0, 13.4, 17.87], [-6.32, 8.93, 17.87], [2.07, 13.41, 19.93], [-6.34, 10.44, 19.88], [0.03, 11.88, 19.93], [-0.17, 16.31, 21.97], [0.03, 13.49, 21.95], [-6.36, 9.04, 21.92], [1.8, 12.8, 25.28], [-6.27, 11.3, 22.77], [-0.19, 12.14, 23.94], [6.32, 7.28, 7.49], [-2.1, 4.63, 7.48], [4.21, 5.95, 7.39], [4.21, 10.44, 9.47], [4.21, 7.42, 9.47], [-2.1, 2.98, 9.43], [6.32, 7.44, 11.57], [-2.1, 4.47, 11.57], [4.21, 5.95, 11.58], [4.21, 10.42, 13.66], [4.21, 7.44, 13.66], [-2.1, 2.98, 13.66], [6.32, 7.44, 15.77], [-2.1, 4.47, 15.77], [4.21, 5.95, 15.77], [4.21, 10.42, 17.87], [4.21, 7.44, 17.87], [-2.1, 2.98, 17.87], [6.29, 7.46, 20.01], [-2.11, 4.46, 20.0], [4.2, 5.95, 20.0], [4.15, 10.44, 21.95], [4.29, 7.45, 22.14], [6.24, 8.96, 22.18], [6.39, 7.28, 24.48], [-2.67, 4.59, 24.37], [4.31, 5.92, 24.19], [6.04, 9.12, 43.01], [-0.53, 16.19, 42.77], [-0.28, 0.45, 42.93], [3.46, 2.79, 42.78], [6.01, 7.03, 42.61], [1.79, 4.04, 42.58], [-0.03, 5.16, 42.76], [-4.54, 10.48, 42.42], [4.09, 9.71, 42.43], [5.93, 4.77, 42.39], [-1.23, 3.88, 41.35], [2.81, 5.04, 41.08], [0.53, 16.43, 41.02], [0.85, 3.01, 41.04], [0.46, 0.85, 40.94], [-3.79, 6.75, 41.03], [-5.83, 12.41, 40.78], [6.78, 7.67, 40.74], [-3.21, 4.64, 40.79], [-5.71, 10.18, 40.69], [-2.46, 7.61, 39.44], [1.61, 4.21, 39.3], [-0.59, 4.78, 39.36], [4.2, 7.75, 39.16], [-4.54, 12.93, 39.09], [-0.35, 15.9, 39.07], [3.54, 3.22, 39.02], [-0.11, 0.25, 38.86], [6.12, 6.77, 38.87], [1.76, 15.24, 38.75], [-3.37, 6.78, 37.51], [-5.89, 12.28, 37.45], [0.98, 3.33, 37.44], [5.15, 10.45, 37.36], [-1.12, 4.19, 37.28], [-5.33, 10.15, 37.28], [6.87, 8.02, 37.2], [-1.23, 6.46, 37.12], [4.91, 5.93, 37.11], [0.57, 1.21, 37.04], [1.84, 6.2, 35.8], [-4.7, 13.12, 35.71], [-4.53, 6.46, 35.71], [7.94, 5.93, 35.56], [1.76, 4.0, 35.48], [5.97, 6.97, 35.48], [4.0, 8.02, 35.39], [-0.38, 4.51, 35.24], [-0.21, 6.78, 35.24], [1.67, 1.8, 35.16], [-5.47, 9.76, 33.91], [-1.4, 2.07, 33.85], [4.74, 10.46, 33.83], [5.07, 5.93, 33.75], [-3.79, 6.78, 33.68], [0.42, 0.82, 33.68], [-1.63, 6.48, 33.6], [2.54, 4.66, 33.52], [-7.43, 10.6, 33.51], [-1.54, 4.19, 33.44], [1.76, 1.68, 32.19], [5.83, 7.17, 32.11], [-4.78, 10.74, 32.11], [-0.02, 4.77, 31.96], [-0.35, 15.91, 31.88], [3.86, 9.95, 31.87], [7.75, 6.2, 31.79], [-4.34, 6.19, 31.64], [1.89, 3.8, 31.64], [5.96, 9.3, 31.56], [0.82, 0.82, 30.31], [-1.7, 6.32, 30.23], [5.19, 6.33, 30.2], [0.94, 16.41, 30.13], [-5.33, 10.14, 30.07], [-1.12, 4.19, 30.08], [2.69, 5.01, 29.96], [-5.43, 12.44, 29.89], [0.69, 2.93, 29.9], [-3.64, 7.17, 29.84], [6.06, 9.2, 28.55], [-0.49, 16.08, 28.49], [8.06, 6.45, 28.53], [3.88, 2.96, 28.17], [5.94, 7.03, 28.21], [1.77, 3.95, 28.21], [-0.16, 5.03, 28.22], [-4.65, 10.46, 27.96], [3.99, 9.76, 27.82], [5.88, 4.86, 27.86], [-1.21, 3.81, 26.77], [2.74, 4.98, 26.62], [0.57, 16.34, 26.65], [0.8, 2.93, 26.53], [0.32, 0.83, 26.53], [-3.82, 6.77, 26.5], [-5.94, 12.5, 26.52], [6.72, 7.69, 26.28], [-3.03, 4.77, 26.28], [-5.8, 10.24, 26.19], [-2.38, 12.1, 43.01], [-0.53, 7.26, 42.77], [-0.28, 9.38, 42.93], [3.46, 11.72, 42.78], [-2.41, 10.0, 42.61], [1.79, 12.97, 42.58], [-0.03, 14.09, 42.76], [3.88, 7.5, 42.42], [-4.33, 12.69, 42.43], [-2.49, 7.74, 42.39], [-1.23, 12.81, 41.35], [-5.61, 8.01, 41.08], [0.53, 7.5, 41.02], [0.85, 11.94, 41.04], [0.46, 9.78, 40.94], [4.63, 3.77, 41.03], [2.59, 9.44, 40.78], [-1.64, 10.65, 40.74], [-3.21, 13.57, 40.79], [2.71, 7.2, 40.69], [5.96, 4.64, 39.44], [1.61, 13.14, 39.3], [-0.59, 13.71, 39.36], [-4.22, 10.73, 39.16], [3.88, 9.96, 39.09], [-0.35, 6.97, 39.07], [3.54, 12.15, 39.02], [-0.11, 9.18, 38.86], [-2.3, 9.75, 38.87], [1.76, 6.31, 38.75], [5.05, 3.8, 37.51], [2.53, 9.3, 37.45], [0.98, 12.26, 37.44], [-3.27, 13.43, 37.36], [-1.12, 13.12, 37.28], [3.09, 7.17, 37.28], [-1.55, 11.0, 37.2], [-1.23, 15.39, 37.12], [-3.51, 8.91, 37.11], [0.57, 10.14, 37.04], [1.84, 15.13, 35.8], [3.72, 10.14, 35.71], [3.89, 3.48, 35.71], [-0.48, 8.91, 35.56], [1.76, 12.93, 35.48], [-2.45, 9.95, 35.48], [-4.42, 11.0, 35.39], [-0.38, 13.45, 35.24], [-0.21, 15.71, 35.24], [1.67, 10.73, 35.16], [2.95, 6.78, 33.91], [-1.4, 11.0, 33.85], [-3.68, 13.44, 33.83], [-3.36, 8.9, 33.75], [4.64, 3.8, 33.68], [0.42, 9.75, 33.68], [-1.63, 15.41, 33.6], [2.54, 13.59, 33.52], [0.99, 7.63, 33.51], [-1.54, 13.12, 33.44], [1.76, 10.61, 32.19], [-2.59, 10.15, 32.11], [3.64, 7.76, 32.11], [-0.02, 13.7, 31.96], [-0.35, 6.97, 31.88], [-4.56, 12.93, 31.87], [-0.67, 9.18, 31.79], [4.08, 3.21, 31.64], [1.89, 12.73, 31.64], [-2.46, 12.28, 31.56], [0.86, 9.78, 30.3], [-1.7, 15.25, 30.21], [-3.22, 9.3, 30.19], [0.94, 7.49, 30.16], [3.08, 7.19, 30.03], [-1.13, 13.11, 30.03], [2.7, 13.99, 30.03], [3.01, 9.46, 29.82], [0.71, 11.92, 29.91], [4.77, 4.21, 29.82], [-2.39, 12.21, 28.38], [-0.47, 7.17, 28.5], [-0.35, 9.47, 28.55], [3.73, 11.92, 28.27], [-2.46, 9.95, 28.16], [1.76, 13.04, 28.25], [-0.21, 13.96, 28.18], [3.8, 7.49, 27.93], [-4.5, 12.72, 28.04], [-2.53, 7.76, 27.84], [-1.14, 12.67, 26.62], [-5.6, 8.07, 26.48], [0.67, 7.6, 26.8], [0.89, 11.8, 26.81], [0.43, 9.74, 26.55], [4.71, 3.98, 26.43], [2.63, 9.36, 26.14], [-1.62, 10.44, 26.25], [-2.23, 14.44, 25.8], [2.58, 7.11, 26.22]], "relaxed_positions_A": [[-2.1, 7.28, 7.49], [-2.1, 10.58, 7.48], [-4.21, 5.95, 7.39], [-4.21, 10.44, 9.47], [-4.21, 7.42, 9.47], [-2.1, 8.93, 9.43], [-2.1, 7.44, 11.57], [-2.1, 10.42, 11.57], [-4.21, 5.95, 11.58], [-4.21, 10.42, 13.66], [-4.21, 7.44, 13.66], [-2.1, 8.93, 13.66], [-2.1, 7.44, 15.77], [-2.1, 10.42, 15.77], [-4.21, 5.95, 15.77], [-4.21, 10.42, 17.87], [-4.21, 7.44, 17.87], [-2.1, 8.93, 17.87], [-2.07, 7.42, 19.98], [-2.05, 10.42, 19.97], [4.21, 11.91, 19.93], [-4.06, 10.3, 21.99], [-4.36, 7.59, 21.89], [-2.01, 8.93, 22.08], [-2.14, 7.04, 23.56], [-2.0, 10.5, 24.45], [3.97, 12.16, 23.87], [-2.1, 13.23, 7.49], [6.32, 4.63, 7.48], [-4.21, 11.91, 7.39], [4.21, 4.49, 9.47], [-4.21, 13.37, 9.47], [-2.1, 14.89, 9.43], [-2.1, 13.39, 11.57], [6.32, 4.47, 11.57], [-4.21, 11.91, 11.58], [4.21, 4.47, 13.66], [-4.21, 13.4, 13.66], [-2.1, 14.88, 13.66], [-2.1, 13.4, 15.77], [-2.1, 16.37, 15.77], [-4.21, 11.91, 15.77], [4.21, 4.47, 17.87], [-4.21, 13.4, 17.87], [-2.1, 14.88, 17.87], [-2.1, 13.37, 19.95], [6.28, 4.47, 19.95], [-4.23, 11.91, 19.98], [4.37, 4.42, 22.18], [-4.19, 13.39, 22.05], [-2.14, 14.84, 21.97], [-2.33, 13.61, 24.13], [-0.65, 15.66, 25.31], [-4.19, 11.62, 24.11], [-6.31, 13.23, 7.49], [2.11, 4.63, 7.48], [-8.42, 11.91, 7.39], [0.0, 4.49, 9.47], [-0.0, 1.46, 9.47], [2.11, 2.98, 9.43], [-6.31, 13.39, 11.57], [2.11, 4.47, 11.57], [-8.42, 11.91, 11.58], [0.0, 4.47, 13.66], [0.0, 1.49, 13.66], [2.1, 2.98, 13.66], [2.1, 1.49, 15.77], [2.1, 4.47, 15.77], [0.0, 0.0, 15.77], [0.0, 4.47, 17.87], [0.0, 1.49, 17.87], [2.1, 2.98, 17.87], [2.1, 1.53, 20.01], [2.13, 4.43, 20.05], [-0.02, 0.06, 19.97], [-0.16, 4.38, 22.23], [-0.04, 1.59, 22.1], [2.14, 3.04, 22.33], [-5.95, 13.16, 24.74], [1.56, 4.16, 25.35], [-8.31, 11.88, 23.95], [2.11, 7.28, 7.49], [2.11, 10.58, 7.48], [0.0, 5.95, 7.39], [0.0, 10.44, 9.47], [-0.0, 7.42, 9.47], [2.11, 8.93, 9.43], [2.11, 7.44, 11.57], [2.11, 10.42, 11.57], [0.0, 5.95, 11.58], [0.0, 10.42, 13.66], [0.0, 7.44, 13.66], [2.1, 8.93, 13.66], [2.1, 7.44, 15.77], [2.1, 10.42, 15.77], [0.0, 5.95, 15.77], [0.0, 10.42, 17.87], [0.0, 7.44, 17.87], [2.1, 8.93, 17.87], [2.13, 7.46, 20.0], [2.09, 10.4, 19.99], [0.03, 5.92, 20.07], [0.08, 10.5, 22.16], [0.04, 7.5, 22.11], [2.13, 8.85, 22.21], [2.07, 5.74, 23.03], [2.82, 9.99, 24.46], [-0.19, 5.74, 24.34], [2.11, 13.23, 7.49], [-6.31, 10.58, 7.48], [0.0, 11.91, 7.39], [0.0, 16.4, 9.47], [-0.0, 13.37, 9.47], [-6.31, 8.93, 9.43], [2.11, 13.39, 11.57], [-6.31, 10.42, 11.57], [0.0, 11.91, 11.58], [0.0, 16.37, 13.66], [0.0, 13.4, 13.66], [-6.32, 8.93, 13.66], [2.1, 13.4, 15.77], [-6.32, 10.42, 15.77], [0.0, 11.91, 15.77], [0.0, 16.37, 17.87], [0.0, 13.4, 17.87], [-6.32, 8.93, 17.87], [2.07, 13.42, 19.93], [-6.35, 10.44, 19.89], [0.02, 11.89, 19.94], [-0.18, 16.32, 21.99], [0.02, 13.5, 21.98], [-6.36, 9.04, 21.93], [1.82, 12.8, 25.29], [-6.27, 11.31, 22.79], [-0.18, 12.18, 23.98], [6.32, 7.28, 7.49], [-2.1, 4.63, 7.48], [4.21, 5.95, 7.39], [4.21, 10.44, 9.47], [4.21, 7.42, 9.47], [-2.1, 2.98, 9.43], [6.32, 7.44, 11.57], [-2.1, 4.47, 11.57], [4.21, 5.95, 11.58], [4.21, 10.42, 13.66], [4.21, 7.44, 13.66], [-2.1, 2.98, 13.66], [6.32, 7.44, 15.77], [-2.1, 4.47, 15.77], [4.21, 5.95, 15.77], [4.21, 10.42, 17.87], [4.21, 7.44, 17.87], [-2.1, 2.98, 17.87], [6.28, 7.46, 20.03], [-2.11, 4.45, 20.02], [4.19, 5.96, 20.03], [4.15, 10.45, 21.97], [4.28, 7.45, 22.18], [6.22, 8.95, 22.23], [6.4, 7.25, 24.51], [-2.69, 4.58, 24.41], [4.3, 5.92, 24.23], [6.04, 9.12, 42.96], [-0.53, 16.18, 42.72], [-0.27, 0.44, 42.88], [3.46, 2.78, 42.73], [6.01, 7.02, 42.55], [1.8, 4.03, 42.52], [-0.03, 5.15, 42.71], [-4.54, 10.47, 42.37], [4.09, 9.7, 42.38], [5.94, 4.76, 42.34], [-1.23, 3.87, 41.3], [2.82, 5.03, 41.03], [0.53, 16.43, 40.97], [0.85, 3.01, 40.99], [0.46, 0.84, 40.89], [-3.78, 6.74, 40.98], [-5.83, 12.41, 40.73], [6.78, 7.67, 40.69], [-3.21, 4.63, 40.74], [-5.7, 10.17, 40.64], [-2.46, 7.61, 39.38], [1.62, 4.2, 39.25], [-0.59, 4.77, 39.3], [4.21, 7.74, 39.11], [-4.54, 12.93, 39.04], [-0.35, 15.9, 39.02], [3.54, 3.21, 38.97], [-0.11, 0.24, 38.8], [6.12, 6.77, 38.81], [1.76, 15.23, 38.7], [-3.36, 6.77, 37.46], [-5.89, 12.27, 37.4], [0.98, 3.32, 37.38], [5.15, 10.44, 37.3], [-1.12, 4.19, 37.22], [-5.32, 10.14, 37.23], [6.87, 8.02, 37.15], [-1.23, 6.46, 37.07], [4.91, 5.92, 37.06], [0.57, 1.2, 36.99], [1.85, 6.19, 35.75], [-4.7, 13.11, 35.66], [-4.53, 6.45, 35.66], [7.94, 5.92, 35.51], [1.76, 3.99, 35.43], [5.97, 6.97, 35.42], [4.01, 8.01, 35.34], [-0.37, 4.51, 35.19], [-0.2, 6.77, 35.19], [1.68, 1.79, 35.11], [-5.47, 9.75, 33.86], [-1.39, 2.06, 33.79], [4.75, 10.46, 33.78], [5.07, 5.92, 33.7], [-3.78, 6.77, 33.63], [0.43, 0.82, 33.62], [-1.63, 6.47, 33.55], [2.54, 4.66, 33.47], [-7.43, 10.6, 33.46], [-1.54, 4.19, 33.39], [1.76, 1.67, 32.14], [5.83, 7.16, 32.06], [-4.77, 10.73, 32.06], [-0.02, 4.76, 31.91], [-0.35, 15.9, 31.82], [3.87, 9.94, 31.82], [7.75, 6.19, 31.74], [-4.33, 6.18, 31.59], [1.9, 3.8, 31.59], [5.97, 9.29, 31.5], [0.84, 0.81, 30.28], [-1.69, 6.32, 30.21], [5.18, 6.32, 30.18], [0.94, 16.4, 30.11], [-5.33, 10.13, 30.03], [-1.1, 4.19, 30.05], [2.7, 5.01, 29.95], [-5.42, 12.42, 29.87], [0.7, 2.93, 29.89], [-3.63, 7.18, 29.81], [6.07, 9.19, 28.54], [-0.5, 16.08, 28.48], [8.04, 6.43, 28.54], [3.86, 2.96, 28.18], [5.95, 7.03, 28.21], [1.77, 3.95, 28.21], [-0.15, 5.02, 28.22], [-4.62, 10.47, 27.97], [4.01, 9.76, 27.83], [5.87, 4.86, 27.87], [-1.2, 3.8, 26.77], [2.74, 5.0, 26.66], [0.58, 16.36, 26.68], [0.81, 2.92, 26.57], [0.34, 0.83, 26.56], [-3.81, 6.76, 26.53], [-5.95, 12.47, 26.57], [6.76, 7.68, 26.31], [-3.03, 4.76, 26.33], [-5.81, 10.24, 26.23], [-2.38, 12.09, 42.96], [-0.53, 7.25, 42.72], [-0.27, 9.37, 42.88], [3.46, 11.71, 42.73], [-2.41, 10.0, 42.55], [1.8, 12.96, 42.52], [-0.03, 14.08, 42.71], [3.88, 7.5, 42.37], [-4.33, 12.68, 42.38], [-2.48, 7.74, 42.34], [-1.23, 12.8, 41.3], [-5.6, 8.01, 41.03], [0.53, 7.49, 40.97], [0.85, 11.94, 40.99], [0.46, 9.77, 40.89], [4.64, 3.77, 40.98], [2.59, 9.43, 40.73], [-1.64, 10.64, 40.69], [-3.21, 13.56, 40.74], [2.72, 7.19, 40.64], [5.96, 4.63, 39.38], [1.62, 13.13, 39.25], [-0.59, 13.7, 39.3], [-4.22, 10.72, 39.11], [3.88, 9.95, 39.04], [-0.35, 6.97, 39.02], [3.54, 12.14, 38.97], [-0.11, 9.17, 38.8], [-2.3, 9.74, 38.81], [1.76, 6.3, 38.7], [5.06, 3.79, 37.46], [2.53, 9.29, 37.4], [0.98, 12.25, 37.38], [-3.27, 13.42, 37.3], [-1.12, 13.12, 37.22], [3.1, 7.16, 37.23], [-1.55, 10.99, 37.15], [-1.23, 15.39, 37.07], [-3.51, 8.9, 37.06], [0.57, 10.14, 36.99], [1.85, 15.12, 35.75], [3.72, 10.14, 35.66], [3.89, 3.47, 35.66], [-0.48, 8.9, 35.51], [1.76, 12.92, 35.43], [-2.45, 9.94, 35.42], [-4.41, 10.99, 35.34], [-0.37, 13.44, 35.19], [-0.2, 15.7, 35.19], [1.68, 10.72, 35.11], [2.95, 6.78, 33.86], [-1.39, 10.99, 33.79], [-3.67, 13.43, 33.78], [-3.35, 8.9, 33.7], [4.64, 3.8, 33.63], [0.43, 9.75, 33.62], [-1.63, 15.4, 33.55], [2.54, 13.59, 33.47], [0.99, 7.62, 33.46], [-1.54, 13.12, 33.39], [1.76, 10.6, 32.14], [-2.59, 10.14, 32.06], [3.65, 7.76, 32.06], [-0.02, 13.69, 31.91], [-0.35, 6.97, 31.82], [-4.55, 12.92, 31.82], [-0.67, 9.17, 31.74], [4.09, 3.2, 31.59], [1.9, 12.73, 31.59], [-2.45, 12.27, 31.5], [0.87, 9.76, 30.27], [-1.69, 15.25, 30.19], [-3.23, 9.3, 30.17], [0.95, 7.49, 30.14], [3.08, 7.18, 30.0], [-1.11, 13.11, 30.01], [2.71, 13.98, 30.0], [3.02, 9.44, 29.82], [0.72, 11.91, 29.9], [4.77, 4.21, 29.79], [-2.38, 12.2, 28.39], [-0.47, 7.17, 28.48], [-0.37, 9.45, 28.56], [3.74, 11.91, 28.28], [-2.45, 9.95, 28.16], [1.77, 13.02, 28.24], [-0.18, 13.96, 28.19], [3.82, 7.5, 27.95], [-4.48, 12.71, 28.03], [-2.54, 7.76, 27.85], [-1.11, 12.66, 26.65], [-5.59, 8.07, 26.53], [0.7, 7.61, 26.84], [0.89, 11.79, 26.84], [0.45, 9.74, 26.58], [4.7, 3.98, 26.44], [2.64, 9.36, 26.19], [-1.58, 10.45, 26.29], [-2.23, 14.43, 25.88], [2.59, 7.11, 26.25]], "largest_force_eV_per_A": 0.074}, "notes_on_the_results": {"known_limit": "Where our DFT code holds a lanthanide's 4f shell in the core, it uses pslibrary's PAW files with an added f projector. That projector was set by agreement with VASP, so a repeat in VASP isn't wholly independent. Our DFT code often warns that a k-mesh, which is shifted off Γ, lacks the crystal's symmetry. For 107 bulk crystals with that warning, the HSE06 gaps were within 0.1 eV of VASP's. Its effect on the slabs is untested. ", "warnings": ["The joined cell has rearranged, moving an atom of Li in Li₂Se by 2.1 Å and an atom of O in Lu₂O₃ by 1.4 Å, and another search could end elsewhere.", "The crystals have begun to react or mix, and the values include that. These atoms have lost at least half of their shortest bonds to their own crystal, and are bonded to the other: 1 Li of Li₂Se (from Se to O)."]}, "run_times": ["structure search with the learned potential PET-MAD and D3 (362 atoms): 1,068 s on 16 vCPUs (AMD EPYC).", "r²SCAN+rVV10 potentials and edges of a bulk crystal in our DFT code (3 atoms): 9 s on 16 vCPUs (AMD EPYC).", "HSE06 band edges of a bulk crystal in our DFT code (3 atoms): 5 s on 16 vCPUs (AMD EPYC).", "r²SCAN+rVV10 potentials and edges of a bulk crystal in our DFT code (40 atoms): 13 s on 16 vCPUs (AMD EPYC).", "HSE06 band edges of a bulk crystal in our DFT code (40 atoms): 102 s on 60 vCPUs (AMD EPYC).", "r²SCAN+rVV10 relaxation of a slab in our DFT code, 3 runs (362 atoms): 1,773 to 7,353 s each on 60 vCPUs (AMD EPYC, Intel Xeon).", "r²SCAN+rVV10 single point of a slab in our DFT code, 2 runs (362 atoms): 1,244 to 2,101 s each on 60 vCPUs (Intel Xeon).", "r²SCAN+rVV10 relaxation of a slab in our DFT code (162 atoms): 100 s on 16 vCPUs (AMD EPYC).", "r²SCAN+rVV10 single point of a slab in our DFT code (162 atoms): 67 s on 16 vCPUs (AMD EPYC).", "r²SCAN+rVV10 relaxation of a slab in our DFT code, 2 runs (200 atoms): 1,719 to 2,889 s each on 16 vCPUs (AMD EPYC, Intel Xeon).", "r²SCAN+rVV10 single point of a slab in our DFT code, 2 runs (200 atoms): 473 to 750 s each on 16 vCPUs (AMD EPYC)."]}